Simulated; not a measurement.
{"material": "amorphous Ga₁₅As₅Te₆₉.₆Se₁₀.₄", "family": "chalcogenide glasses", "design": {"Ge": 0, "As": 5, "Sb": 0, "Si": 0, "Ga": 15, "chalcogens": {"Te": 87, "Se": 13}}, "nominal_atomic_percent": {"Ga": 15, "As": 5, "Te": 69.6, "Se": 10.4}, "method": "One small cell of this glass, which a learned potential quenched from the melt. r²SCAN-D3 in the DFT code relaxed the atoms without spin, in a cell whose volume the potential had set, and HSE06 was run on the result. A gap lies between a cell's highest filled and lowest empty levels at Γ. The gap without tail states leaves about four orbitals per hundred atoms out of each band. The formation energy is from the elements' crystals, with no correction. The quench is many orders of magnitude faster than any real melt's, and the glass has no hydrogen or pores, so a deposited film may be denser or lighter. This composition may crystallise or unmix when it is really melted. In tests r²SCAN-D3 lowered the potential's resting cells by 20 to 75 meV/atom, so the potential's structures are approximate.", "check_against_measurements": "None of these values has been checked against measurements.", "atoms_in_the_cell": {"As": 4, "Ga": 12, "Se": 8, "Te": 55}, "shows_crystalline_order": false, "formation_energy_ev_per_atom": -0.089, "r2scan_gap_ev": 0.312, "r2scan_gap_without_tail_states_ev": 0.867, "hse06_gap_ev": 0.451, "hse06_gap_without_tail_states_ev": 1.181, "relaxation": {"converged": true, "steps": 32, "energy_change_ev": -3.468, "largest_force_left_ev_per_angstrom": 0.037}, "structure_from_the_learned_potential": {"cubic_cell_side_angstrom": 13.934, "positions_angstrom": {"As": [[11.472, 2.492, 13.742], [6.224, 7.971, 13.446], [12.228, 9.791, 1.921], [7.189, 3.723, 1.391]], "Ga": [[3.848, 5.794, 10.152], [13.773, 12.51, 3.961], [1.543, 1.079, 6.445], [2.239, 7.563, 12.923], [6.676, 0.332, 2.501], [8.245, 2.023, 9.049], [0.48, 1.069, 11.659], [1.581, 11.798, 9.243], [1.562, 11.457, 12.256], [2.653, 10.919, 5.657], [6.681, 0.072, 6.228], [1.707, 3.007, 8.944]], "Se": [[8.028, 2.239, 3.066], [2.435, 12.829, 7.213], [3.375, 11.414, 10.727], [3.983, 7.91, 11.277], [3.252, 2.672, 7.098], [13.813, 12.758, 10.834], [1.14, 10.533, 3.896], [2.566, 1.752, 10.768]], "Te": [[0.867, 0.972, 0.338], [9.095, 1.473, 13.143], [12.389, 2.699, 11.289], [12.092, 12.4, 1.957], [7.647, 9.399, 11.728], [11.756, 6.849, 13.173], [2.296, 12.553, 0.558], [4.744, 0.184, 4.367], [10.3, 4.828, 0.443], [5.736, 8.364, 4.801], [7.57, 2.467, 6.581], [11.453, 10.353, 9.845], [0.536, 4.286, 1.44], [1.235, 5.107, 12.797], [2.97, 8.08, 1.472], [10.451, 9.113, 3.818], [10.49, 4.878, 4.072], [13.678, 6.679, 2.624], [3.246, 5.975, 4.45], [4.479, 3.17, 1.336], [5.556, 0.626, 0.175], [10.402, 7.817, 9.617], [8.085, 12.074, 2.59], [8.074, 7.789, 1.476], [2.872, 8.814, 7.197], [12.318, 2.75, 3.828], [5.017, 11.125, 4.537], [10.28, 0.341, 9.171], [5.988, 12.792, 8.496], [1.143, 0.854, 3.884], [1.332, 5.52, 9.449], [5.302, 5.568, 7.969], [10.574, 9.37, 13.799], [4.032, 3.278, 4.15], [9.109, 11.801, 9.037], [7.353, 5.198, 12.011], [9.071, 4.38, 9.937], [0.265, 9.238, 12.556], [4.938, 3.918, 11.701], [6.126, 1.011, 10.184], [7.002, 11.902, 12.927], [8.048, 8.404, 6.307], [10.676, 0.805, 5.015], [12.332, 12.637, 6.176], [0.584, 9.427, 8.579], [10.201, 4.716, 6.852], [6.735, 5.858, 2.957], [13.507, 1.925, 7.885], [4.721, 9.985, 0.543], [9.679, 12.718, 13.134], [8.538, 12.29, 5.319], [12.028, 6.689, 7.598], [6.677, 7.825, 8.678], [12.009, 9.701, 6.016], [0.571, 5.906, 5.166]]}}, "structure_relaxed_by_dft": {"cubic_cell_side_angstrom": 13.934, "positions_angstrom": {"As": [[11.641, 2.804, 13.721], [6.165, 8.132, 0.188], [12.585, 10.098, 2.118], [7.623, 4.052, 1.711]], "Ga": [[3.868, 5.685, 9.88], [13.571, 12.631, 4.266], [1.412, 1.24, 6.47], [2.48, 7.436, 12.574], [6.497, 0.415, 2.264], [7.832, 1.692, 9.068], [0.436, 1.245, 11.588], [1.678, 12.157, 9.254], [1.547, 11.697, 12.166], [2.638, 10.86, 5.858], [6.597, 13.845, 5.88], [1.474, 3.345, 8.602]], "Se": [[8.247, 2.06, 2.882], [2.489, 13.011, 7.162], [3.454, 11.799, 10.771], [4.437, 7.554, 11.265], [3.308, 2.696, 6.967], [13.804, 12.929, 10.758], [1.02, 10.727, 4.129], [2.359, 1.8, 10.236]], "Te": [[0.889, 1.09, 0.222], [9.08, 1.735, 13.344], [12.299, 2.788, 11.163], [11.666, 12.535, 2.507], [7.789, 9.101, 12.284], [12.458, 7.107, 13.29], [1.533, 12.318, 0.691], [4.647, 0.223, 4.159], [10.481, 5.165, 0.169], [5.327, 8.124, 5.752], [7.552, 2.291, 6.531], [11.103, 10.196, 9.884], [1.166, 4.409, 1.193], [1.056, 5.216, 12.386], [2.479, 8.604, 0.999], [11.052, 8.794, 3.862], [11.433, 4.681, 4.411], [13.816, 6.51, 2.477], [3.555, 6.198, 4.111], [4.979, 3.671, 1.388], [5.199, 1.219, 0.171], [10.815, 7.519, 9.925], [7.779, 12.096, 2.132], [7.899, 8.148, 2.197], [2.95, 8.925, 7.603], [12.11, 2.187, 3.478], [4.874, 10.62, 4.497], [10.0, 0.086, 9.118], [5.916, 12.412, 8.014], [0.841, 1.091, 3.905], [1.337, 5.825, 9.211], [5.469, 5.47, 7.795], [10.976, 9.432, 0.151], [4.182, 3.309, 4.33], [8.641, 11.31, 8.333], [6.783, 5.082, 11.871], [8.784, 3.559, 10.764], [0.624, 9.222, 11.69], [4.439, 3.449, 11.237], [5.758, 0.46, 9.978], [7.25, 11.793, 12.078], [8.034, 8.738, 7.017], [10.343, 0.506, 6.347], [12.445, 12.532, 6.678], [0.503, 9.705, 8.861], [10.055, 4.568, 6.887], [7.12, 5.908, 3.582], [13.288, 2.242, 7.66], [4.623, 10.235, 0.346], [9.771, 13.146, 12.428], [8.412, 12.149, 4.863], [11.891, 6.652, 7.489], [7.547, 6.79, 9.01], [11.722, 9.632, 6.432], [0.96, 5.833, 4.994]]}}, "run_times": ["a learned potential's quench at 0.5 K/ps in LAMMPS, 4 melts to a run, 4 runs (399 to 401 atoms): 3,915 to 6,081 s each on 4 vCPUs (AMD EPYC, Intel Xeon).", "a learned potential's quench of 6 small cells in LAMMPS (79 atoms): 192 s on 4 vCPUs (AMD EPYC).", "r²SCAN-D3 relaxation, 6 runs (79 to 82 atoms): 337 to 1,228 s each on 16 vCPUs (AMD EPYC, Intel Xeon).", "r²SCAN-D3 single point, 6 runs (79 to 82 atoms): 12 to 33 s each on 16 vCPUs (AMD EPYC, Intel Xeon).", "HSE06 single point, 6 runs (79 to 82 atoms): 33 to 67 s each on 16 vCPUs (AMD EPYC, Intel Xeon)."]}